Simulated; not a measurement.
{"property": "local vibrational modes of a defect", "host": "bixbyite In₂O₃", "formula": "In2O3", "defect": "N on a site of O paired with Zn on a site of In", "symbol": "N_O–Zn_In", "charge": "+3", "space_group_of_the_host": "Ia-3", "series": ["Local modes of N on a site of O paired with another defect, in bixbyite In₂O₃", "Local modes of N_O–Zn_In in bixbyite In₂O₃, by charge", "Local modes of N_O–Zn_In(+3) across hosts"], "method": "Every value is calculated by DFT, and not measured, in the plane-wave PAW program VASP 6.6.1, and is in the meta-GGA r²SCAN unless it's under another method's name. The cell has 80 sites, on the lattice of r²SCAN in our DFT code, with one mean-value k-point, a cutoff of 500 eV and the PAW files In_d, N_GW_new, O_GW_new and Zn_GW. Its charge has a uniform background, and its forces no correction for that. Each run began with a rough one in PBEsol, from neutral atoms, whose mismatch in charge can set off a BRMIX warning there. The form and spin that it starts from were the lowest at this charge in HSE06, in a search of many sites, shapes and spins in our DFT code, on an earlier build, in which this charge is stable for some Fermi levels. That leaves out states whose carrier spreads into the host's bands. Such a search misses a lower form in about 4% of cases. r²SCAN relaxed that start, and moved the light atom (N#1) by ±0.02 Å along three axes. The other force constants began as the perfect supercell's in r²SCAN, with guessed springs for new bonds. Those that a local mode needs were then calculated, by further moves along it, until at least 95% of it lay along calculated moves. That analysis is by our own code. To compare methods, the screened hybrid HSE06 and the GGAs PBEsol and RPBE were each set to relax the defect in that cell, and to move it there along the highest of those modes, up to three (only the highest of a degenerate set), allowing for a small change in their shape. All keep that one lattice. Each method's own would change its values. There is no dispersion term, spin–orbit coupling, temperature or zero-point expansion of the lattice.", "lab_check": "For modes of heavier atoms, r²SCAN passed a check against 45 measured lines in semiconductors, with none in an oxide. It found no mode for one. Its harmonic values of the rest were 2.0% off on average and 9% at worst, and its changes between defects in one host were 8% off, with the right sign in 269 of the 270 that were over 3%. HSE06 was about 2% off, and PBEsol and RPBE 3 to 4% too low. Over both H and heavier atoms, 45 isotope shifts were 4.6% off. Most of the measured lines were read in abstracts, reviews and tables, and no mode in a gap of the host's bands was among them.", "known_error": "In 95 defects in oxides, nitrides and other crystals with wide gaps, a cell of about twice this size changed local modes by 0.5% on average and 2.6% at most, but for one that relaxed otherwise. A 2×2×2 k-mesh changed those of about 120 defects by 0.2% on average and 3% at most. Harder PAW files at 950 eV changed 115 defects' modes by 0.5% on average and 7% at most. Moving every atom changed three defects' by at most 0.2%. A mode near a band's edge can count as local in one cell and not in another, and one can be missed if it's weakly localised, above all in a gap, or if it lies mostly on a displaced neighbour. Under 1,000 cm⁻¹ HSE06's values, which come from its forces, are now and then rough. ", "definitions": "A local mode here lies outside the perfect crystal's phonon bands (over 1% above their top, or in a gap and 2.5% clear of them), and has at least 30% of its kinetic energy on the light atoms and their neighbours. The defect's other atoms may have modes of their own, which are given apart, and only where they were calculated and lie over 2% above the bands. The point group is that of the atoms within about 3 Å of the defect, to 0.05 Å. Modes that it makes degenerate are given as one, at their mean, since the cell's shape and its k-points can split them, and can lower the point group too. Wavenumbers are harmonic unless they're called anharmonic, and are for each element's commonest isotope. Whether a mode shows in infrared absorption or Raman scattering isn't calculated. A light atom's force constants and own wavenumbers are with every other atom held, along its three principal axes, and aren't lines of a spectrum. Its quartiles are those of the wavenumbers among which its kinetic energy along that axis is shared once all atoms move. Inside the host's bands these are rough, since they rest mostly on the perfect crystal's force constants, and are no sharp lines. A small v is a vacancy.", "notes": ["The perfect host's force constants were calculated with the PAW file In_d_GW in place of In_d."], "structure_in_r²SCAN": {"shape": "One Zn lies 0.73 Å from a 6-fold site of In, with 3 O at 1.93 to 1.96 Å and 1 N at 1.94 Å. One N lies between the sites, with 2 O at 1.34 to 1.35 Å and 1 Zn at 1.94 Å. A 4-fold site of O is empty, 2.26 Å from the Zn and 2.47 Å from the N. Those two atoms are 1.94 Å apart.", "point_group": "C1", "atoms_Å": {"N#1": "0.000 0.000 0.000", "O#2": "-0.459 -1.085 0.641", "O#3": "1.039 0.608 0.609", "Zn#4": "0.467 -0.482 -1.820"}, "largest_force_left_eV/Å": 0.007}, "electrons_in_r²SCAN": {"net_spin_μB": 1, "moments_in_the_atoms'_spheres_μB": {"N#1": 0.46, "O#2": 0.14, "O#3": 0.13, "Zn#4": 0.05}, "least_gap_within_one_spin_at_the_k_point_eV": 1.43, "energies_of_other_net_spins_above_it_unrelaxed_eV": {"3 μB": 2.35}}, "top_of_the_host's_phonon_bands_in_r²SCAN": "628 cm⁻¹, from the force constants of a perfect cell of 160 sites. Those lack the long-range field of the longest longitudinal optical waves, which may lie higher, or in a gap. Without that field a gap among the optical bands can also close, and a mode in it then isn't listed.", "local_modes": [{"r²SCAN_wavenumber_cm⁻¹": 1125, "degeneracy": 1, "lies": "79% above the host's phonon bands", "shares_of_its_kinetic_energy": {"N#1": 0.56, "O#2": 0.24, "O#3": 0.2}, "moves_for_a_longest_of_1": {"N#1": "-0.25 0.28 -0.93", "O#2": "-0.12 -0.45 0.40", "O#3": "0.39 0.16 0.36"}, "changes_of_bonds_with_those_moves": {"N#1–O#2": 1.18, "N#1–O#3": 1.02, "N#1–Zn#4": -0.77}, "direction_of_N#1's_move": "22° from a ⟨100⟩ direction", "isotopes_in_r²SCAN": [{"change": "¹⁵N in place of ¹⁴N at N#1", "wavenumber_cm⁻¹": 1104, "shift_cm⁻¹": -21.0}], "by_method_cm⁻¹": {"r²SCAN": 1125, "HSE06": 1224, "PBEsol": 1114, "RPBE": 1071}, "methods'_range_as_%_of_their_mean": 13.5}, {"r²SCAN_wavenumber_cm⁻¹": 946, "degeneracy": 1, "lies": "51% above the host's phonon bands", "motion": "N#1 moves to and fro between O#2 and O#3, lengthening one distance as it shortens the other: an asymmetric stretch.", "shares_of_its_kinetic_energy": {"N#1": 0.61, "O#3": 0.2, "O#2": 0.17}, "moves_for_a_longest_of_1": {"N#1": "-0.67 -0.74 -0.05", "O#2": "0.17 0.39 -0.25", "O#3": "0.39 0.22 0.28"}, "changes_of_bonds_with_those_moves": {"N#1–O#2": -1.3, "N#1–O#3": 1.4}, "direction_of_N#1's_move": "4° from a ⟨110⟩ direction", "isotopes_in_r²SCAN": [{"change": "¹⁵N in place of ¹⁴N at N#1", "wavenumber_cm⁻¹": 926, "shift_cm⁻¹": -19.2}], "by_method_cm⁻¹": {"r²SCAN": 946, "HSE06": 1077, "PBEsol": 971, "RPBE": 906}, "methods'_range_as_%_of_their_mean": 17.6}, {"r²SCAN_wavenumber_cm⁻¹": 666, "degeneracy": 1, "lies": "6% above the host's phonon bands", "shares_of_its_kinetic_energy": {"O#3": 0.4, "O#2": 0.37, "N#1": 0.19}, "moves_for_a_longest_of_1": {"N#1": "0.08 -0.09 0.72", "O#2": "-0.76 -0.58 -0.07", "O#3": "0.50 0.86 -0.09", "Zn#4": "0.02 -0.02 -0.06"}, "changes_of_bonds_with_those_moves": {"N#1–O#2": 0.31, "N#1–O#3": 0.38, "N#1–Zn#4": 0.7}, "isotopes_in_r²SCAN": [{"change": "¹⁵N in place of ¹⁴N at N#1", "wavenumber_cm⁻¹": 661, "shift_cm⁻¹": -4.4}], "by_method_cm⁻¹": {"r²SCAN": 666, "HSE06": 695, "PBEsol": 659, "RPBE": 645}, "methods'_range_as_%_of_their_mean": 7.6}], "light_atoms_in_r²SCAN": [{"atom": "N#1", "neighbours_Å": {"O#2": 1.341, "O#3": 1.349, "Zn#4": 1.94}, "principal_axes": [{"axis": "0.23 -0.22 0.95", "force_constant_eV/Å²": 41.8, "own_wavenumber_cm⁻¹": 901, "quartiles_cm⁻¹": [520, 1130, 1130]}, {"axis": "0.66 0.75 0.02", "force_constant_eV/Å²": 29.8, "own_wavenumber_cm⁻¹": 761, "quartiles_cm⁻¹": [300, 950, 950]}, {"axis": "0.72 -0.62 -0.32", "force_constant_eV/Å²": 5.1, "own_wavenumber_cm⁻¹": 315, "quartiles_cm⁻¹": [170, 250, 400]}]}], "bonds_by_method_Å": {"mean from N#1 to O#2 and O#3": {"r²SCAN": 1.345, "HSE06": 1.324, "PBEsol": 1.339, "RPBE": 1.357}}, "host_crystal": {"primitive_cell_Å": ["5.0785 5.0785 5.0785", "5.0785 -5.0785 -5.0785", "-5.0785 5.0785 -5.0785"], "supercell_matrices": {"80 sites": [[1, 0, 1], [0, 1, 1], [-1, -1, 0]]}}, "run_times": ["r²SCAN relaxation, force constants and local modes, in VASP, in the small cell (80 atoms): 13,941 s on 16 vCPUs (AMD EPYC).", "HSE06 relaxation and displacements, in VASP, in the small cell (80 atoms): 9,122 s on 32 vCPUs (AMD EPYC).", "PBEsol relaxation and displacements, in VASP, in the small cell (80 atoms): 1,476 s on 16 vCPUs (AMD EPYC).", "RPBE relaxation and displacements, in VASP, in the small cell (80 atoms): 1,953 s on 16 vCPUs (AMD EPYC).", "r²SCAN single point at another spin, in VASP, in the small cell (80 atoms): 288 s on 16 vCPUs (AMD EPYC)."]}